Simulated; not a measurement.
{"material": "amorphous Sr₅₀Si₄₂Mg₈ oxide", "family": "silicate, aluminate and oxynitride glasses", "design": {"Al": 0, "Mg": 8, "Sr": 50, "La": 0, "Y": 0, "Sc": 0, "Ta": 0, "Ti": 0, "nitrogen": 0}, "nominal_atomic_percent": {"Sr": 20.66, "Si": 17.36, "Mg": 3.31, "O": 58.68}, "method": "One small cell of this glass, which a learned potential quenched from the melt. r²SCAN in the DFT code relaxed the atoms without spin, in a cell whose volume the potential had set, and HSE06 was run on the result. A gap lies between a cell's highest filled and lowest empty levels at Γ, so tail and defect states count. The formation energy is from the elements' crystals and O₂ and N₂ molecules, with no correction. The quench is many orders of magnitude faster than any real melt's, and the glass has no hydrogen or pores, so a deposited film may be denser or lighter. This composition may crystallise or unmix when it is really melted.", "check_against_measurements": "None of these values has been checked against measurements.", "atoms_in_the_cell": {"Mg": 2, "O": 47, "Si": 14, "Sr": 17}, "shows_crystalline_order": false, "formation_energy_ev_per_atom": -3.149, "r2scan_gap_ev": 4.374, "hse06_gap_ev": 5.41, "relaxation": {"converged": true, "steps": 6, "energy_change_ev": -0.086, "largest_force_left_ev_per_angstrom": 0.034}, "structure_from_the_learned_potential": {"cubic_cell_side_angstrom": 10.679, "positions_angstrom": {"Mg": [[7.657, 4.042, 0.371], [5.124, 0.169, 2.7]], "O": [[6.959, 1.589, 8.116], [0.741, 6.856, 5.206], [4.217, 8.868, 10.329], [8.395, 10.099, 2.163], [2.538, 6.888, 9.963], [3.663, 7.217, 6.115], [9.717, 10.558, 7.545], [10.361, 6.645, 1.939], [5.869, 7.072, 7.7], [6.092, 7.538, 5.055], [0.828, 2.986, 8.621], [6.471, 7.498, 10.663], [9.338, 0.92, 4.127], [1.917, 10.562, 5.983], [5.505, 4.255, 0.689], [9.372, 3.246, 10.379], [8.253, 6.98, 3.734], [0.778, 8.602, 8.014], [5.156, 9.433, 6.749], [5.498, 3.844, 3.327], [2.02, 5.245, 3.583], [0.408, 10.546, 9.884], [8.45, 7.576, 6.44], [3.11, 1.519, 8.918], [6.411, 10.275, 10.206], [8.029, 9.401, 4.761], [6.977, 4.149, 8.944], [7.085, 2.49, 1.502], [2.058, 8.94, 1.14], [5.571, 9.155, 1.879], [2.407, 3.307, 0.006], [8.138, 5.12, 1.995], [3.471, 1.959, 5.359], [9.169, 8.821, 9.465], [10.275, 5.328, 8.976], [1.27, 1.425, 4.032], [3.229, 4.173, 8.234], [3.493, 10.491, 3.761], [6.895, 3.354, 6.228], [6.685, 0.761, 3.859], [0.019, 1.02, 1.763], [9.968, 4.944, 3.922], [9.126, 3.207, 7.736], [3.622, 6.92, 1.623], [1.063, 4.294, 5.864], [0.392, 9.662, 3.482], [4.587, 1.793, 1.663]], "Si": [[0.09, 0.547, 3.275], [10.407, 9.635, 8.731], [5.139, 7.8, 6.454], [7.447, 3.122, 7.734], [7.71, 7.802, 5.049], [10.071, 3.744, 9.023], [5.797, 8.963, 0.282], [9.233, 5.963, 2.828], [2.448, 3.028, 9.092], [0.78, 5.328, 4.647], [5.563, 3.105, 1.879], [3.079, 7.916, 0.436], [2.609, 0.723, 4.773], [8.045, 10.594, 3.624]], "Sr": [[7.843, 3.243, 3.926], [1.665, 5.26, 1.173], [7.374, 9.758, 8.002], [4.806, 5.726, 9.433], [5.944, 6.509, 2.288], [3.692, 4.332, 5.241], [2.518, 8.073, 3.693], [10.32, 8.872, 1.141], [8.773, 0.916, 0.239], [10.503, 8.994, 5.758], [5.343, 1.862, 9.906], [0.274, 1.961, 6.44], [2.153, 0.862, 0.711], [5.58, 1.141, 5.99], [1.508, 6.197, 7.671], [8.193, 6.64, 8.686], [2.95, 9.767, 8.04]]}}, "structure_relaxed_by_dft": {"cubic_cell_side_angstrom": 10.679, "positions_angstrom": {"Mg": [[7.68, 4.043, 0.385], [5.12, 0.174, 2.702]], "O": [[6.943, 1.574, 8.112], [0.727, 6.864, 5.208], [4.209, 8.849, 10.303], [8.39, 10.085, 2.147], [2.509, 6.886, 9.964], [3.671, 7.204, 6.139], [9.73, 10.574, 7.547], [10.379, 6.629, 1.965], [5.867, 7.119, 7.734], [6.094, 7.536, 5.071], [0.822, 2.99, 8.624], [6.47, 7.502, 10.675], [9.34, 0.916, 4.116], [1.901, 10.548, 5.985], [5.52, 4.253, 0.696], [9.372, 3.251, 10.366], [8.274, 6.977, 3.749], [0.766, 8.601, 8.0], [5.142, 9.45, 6.746], [5.517, 3.821, 3.339], [2.025, 5.266, 3.603], [0.459, 10.527, 9.862], [8.445, 7.592, 6.446], [3.1, 1.516, 8.88], [6.408, 10.272, 10.209], [8.026, 9.398, 4.749], [6.973, 4.122, 8.94], [7.108, 2.494, 1.509], [2.063, 8.936, 1.15], [5.553, 9.163, 1.87], [2.459, 3.316, 10.645], [8.141, 5.116, 2.019], [3.444, 1.958, 5.42], [9.167, 8.841, 9.458], [10.222, 5.331, 8.927], [1.272, 1.435, 4.041], [3.231, 4.162, 8.186], [3.513, 10.514, 3.796], [6.902, 3.332, 6.222], [6.698, 0.768, 3.843], [0.011, 1.041, 1.764], [9.976, 4.925, 3.941], [9.118, 3.174, 7.722], [3.648, 6.914, 1.594], [1.093, 4.311, 5.872], [0.41, 9.669, 3.464], [4.599, 1.804, 1.648]], "Si": [[0.102, 0.555, 3.272], [10.41, 9.641, 8.724], [5.132, 7.814, 6.473], [7.443, 3.097, 7.729], [7.711, 7.801, 5.053], [10.058, 3.743, 8.998], [5.784, 8.965, 0.277], [9.249, 5.951, 2.849], [2.455, 3.031, 9.058], [0.789, 5.34, 4.665], [5.582, 3.106, 1.883], [3.069, 7.909, 0.428], [2.605, 0.725, 4.797], [8.049, 10.581, 3.603]], "Sr": [[7.86, 3.247, 3.927], [1.688, 5.226, 1.196], [7.375, 9.769, 8.011], [4.786, 5.715, 9.446], [5.955, 6.525, 2.283], [3.659, 4.328, 5.29], [2.491, 8.092, 3.655], [10.312, 8.847, 1.132], [8.763, 0.924, 0.252], [10.498, 8.993, 5.753], [5.329, 1.878, 9.899], [0.294, 1.947, 6.461], [2.142, 0.868, 0.696], [5.573, 1.122, 5.96], [1.49, 6.224, 7.686], [8.158, 6.641, 8.678], [2.915, 9.772, 8.068]]}}, "run_times": ["a learned potential's quench at 7 K/ps in LAMMPS, 4 melts to a run, 4 runs (399 to 402 atoms): 3,245 to 3,297 s each on 4 vCPUs (AMD EPYC).", "a learned potential's quench of 6 small cells in LAMMPS (82 atoms): 235 s on 4 vCPUs (AMD EPYC).", "r²SCAN relaxation, 6 runs (80 to 82 atoms): 35 to 110 s each on 16 vCPUs (AMD EPYC).", "r²SCAN single point, 6 runs (80 to 82 atoms): 7 to 12 s each on 16 vCPUs (AMD EPYC).", "HSE06 single point, 6 runs (80 to 82 atoms): 15 to 48 s each on 16 vCPUs (AMD EPYC, Intel Xeon)."]}